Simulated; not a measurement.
{"series": "Wet etching by H₃O⁺ (hydrolysis), with no further water molecules: Si(OH)₃ bound to SiH₃ through a bridge", "what_changes": "the bridge", "about": "These values are gathered from the members' own records, and the series may have further members that aren't given here. A pair of members is compared in the methods that have both. The methods disagree on it if two put it in opposite orders, each by more than any stated margin, and it's otherwise too close to tell if one is within that margin. Signs are counted likewise. A percentage is null where the mean size is within the margin. Agreement between methods doesn't show that they're right.", "quantities": [{"quantity": "the free-energy barrier at 25 °C, in kJ/mol, as the largest rise from the separate reactants, their complex or an intermediate", "methods_and_checks": ["Each cluster is a free molecule, whose name gives the bond that breaks after a dash, or as atoms 1 and 2 of its SMILES, and one step's rate isn't a film's etch rate. The functionals' values are def2-TZVPD single points by PySCF 2.15.1, in SMD water unless another continuum is named, on B3LYP-D4's structures, which a learned potential proposed, and with B3LYP-D4's vibrations. Any CCSD(T) is Psi4 1.11's DLPNO, with MP2's correction to the basis limit and ωB97M-V's solvation. The separate reactants are the cluster alone, and the etchant with its waters, each at 1 mol/L but for water, which is pure. Every method's barrier is along the path whose top is the lowest found by ωB97M-V, though it may start from a minimum beside that path, and every method's highest free energy is on that same path, which needn't be the lowest by the other methods. These calculations missed their check against measurements. ωB97M-V's barriers are 13 kJ/mol (17%) off on average for molecules in water, and order 49 of 53 clearly different pairs rightly, but its differences are about as far off as the measured ones are large. Against films' etch rates it's 27 kJ/mol (30%) off for Si, Ge and their compounds, and 44 (54%) too low for metals' oxides. It orders only 24 of 35 clear pairs of films rightly, and wrongly makes nitride faster than silica in dilute HF, and Ge slower than Si in H₂O₂.", "The continuum alone hydrates a small ion too weakly, so with few waters the separate reactants lie too high, by tens of kJ/mol where there are none, and the levels above them are too low. The barrier can still be much higher, with so little water to carry a proton or hydrate the group that leaves.", "Water's own path also runs in such a bath, so a barrier above water's doesn't mean that this etchant slows the step."], "members": [{"member": "Si(OH)₃–OSiH₃", "note": "Associative.", "ωB97M-V": 76.2, "PBE0-D3(BJ)": 81.4, "r²SCAN-D4": 81.7, "LC-ωPBE-D3(BJ)": 78.4, "CCSD(T)": 79.7, "ωB97M-V in C-PCM": 56.5}, {"member": "Si(OH)₃–NHSiH₃", "note": "Associative.", "ωB97M-V": 52.8, "PBE0-D3(BJ)": 60.3, "r²SCAN-D4": 53.9, "LC-ωPBE-D3(BJ)": 59.1, "CCSD(T)": 57.0, "ωB97M-V in C-PCM": 57.8}, {"member": "Si(OH)₃–CH₂SiH₃", "note": "Direct.", "ωB97M-V": 123.9, "PBE0-D3(BJ)": 120.1, "r²SCAN-D4": 113.5, "LC-ωPBE-D3(BJ)": 122.2, "CCSD(T)": 129.0, "ωB97M-V in C-PCM": 116.5}], "agreement": {"margin": 4.0, "all methods": {"on_each_member's_sign": {"agree": 3, "disagree": 0}, "on_each_pair's_order": {"agree": 2, "disagree": 0, "too_close_to_tell": 1}}, "PBE0-D3(BJ) against ωB97M-V": {"on_each_member's_sign": {"agree": 3, "disagree": 0}, "on_each_pair's_order": {"agree": 3, "disagree": 0}, "mean_difference": 2.97, "mean_absolute_difference_as_percent_of_the_mean_size": 6.5, "mean_absolute_difference_in_changes_between_members_as_percent_of_their_mean_size": 15.9}, "r²SCAN-D4 against ωB97M-V": {"on_each_member's_sign": {"agree": 3, "disagree": 0}, "on_each_pair's_order": {"agree": 3, "disagree": 0}, "mean_difference": -1.27, "mean_absolute_difference_as_percent_of_the_mean_size": 6.7, "mean_absolute_difference_in_changes_between_members_as_percent_of_their_mean_size": 22.4}, "LC-ωPBE-D3(BJ) against ωB97M-V": {"on_each_member's_sign": {"agree": 3, "disagree": 0}, "on_each_pair's_order": {"agree": 3, "disagree": 0}, "mean_difference": 2.27, "mean_absolute_difference_as_percent_of_the_mean_size": 4.0, "mean_absolute_difference_in_changes_between_members_as_percent_of_their_mean_size": 11.3}, "CCSD(T) against ωB97M-V": {"on_each_member's_sign": {"agree": 3, "disagree": 0}, "on_each_pair's_order": {"agree": 3, "disagree": 0}, "mean_difference": 4.27, "mean_absolute_difference_as_percent_of_the_mean_size": 5.1, "mean_absolute_difference_in_changes_between_members_as_percent_of_their_mean_size": 2.3}, "ωB97M-V in C-PCM against ωB97M-V": {"on_each_member's_sign": {"agree": 3, "disagree": 0}, "on_each_pair's_order": {"agree": 2, "disagree": 0, "too_close_to_tell": 1}, "mean_difference": -7.37, "mean_absolute_difference_as_percent_of_the_mean_size": 12.7, "mean_absolute_difference_in_changes_between_members_as_percent_of_their_mean_size": 34.7}}}, {"quantity": "the path's highest free energy above the separate reactants at 25 °C, in kJ/mol", "methods_and_checks": ["Each cluster is a free molecule, whose name gives the bond that breaks after a dash, or as atoms 1 and 2 of its SMILES, and one step's rate isn't a film's etch rate. The functionals' values are def2-TZVPD single points by PySCF 2.15.1, in SMD water unless another continuum is named, on B3LYP-D4's structures, which a learned potential proposed, and with B3LYP-D4's vibrations. Any CCSD(T) is Psi4 1.11's DLPNO, with MP2's correction to the basis limit and ωB97M-V's solvation. The separate reactants are the cluster alone, and the etchant with its waters, each at 1 mol/L but for water, which is pure. Every method's barrier is along the path whose top is the lowest found by ωB97M-V, though it may start from a minimum beside that path, and every method's highest free energy is on that same path, which needn't be the lowest by the other methods. These calculations missed their check against measurements. ωB97M-V's barriers are 13 kJ/mol (17%) off on average for molecules in water, and order 49 of 53 clearly different pairs rightly, but its differences are about as far off as the measured ones are large. Against films' etch rates it's 27 kJ/mol (30%) off for Si, Ge and their compounds, and 44 (54%) too low for metals' oxides. It orders only 24 of 35 clear pairs of films rightly, and wrongly makes nitride faster than silica in dilute HF, and Ge slower than Si in H₂O₂.", "The continuum alone hydrates a small ion too weakly, so with few waters the separate reactants lie too high, by tens of kJ/mol where there are none, and the levels above them are too low. The barrier can still be much higher, with so little water to carry a proton or hydrate the group that leaves.", "Water's own path also runs in such a bath, so a barrier above water's doesn't mean that this etchant slows the step."], "members": [{"member": "Si(OH)₃–OSiH₃", "ωB97M-V": 76.2, "PBE0-D3(BJ)": 76.5, "r²SCAN-D4": 79.7, "LC-ωPBE-D3(BJ)": 77.9, "CCSD(T)": 79.7, "ωB97M-V in C-PCM": 51.3}, {"member": "Si(OH)₃–NHSiH₃", "ωB97M-V": 22.7, "PBE0-D3(BJ)": 22.3, "r²SCAN-D4": 20.0, "LC-ωPBE-D3(BJ)": 24.2, "CCSD(T)": 27.4, "ωB97M-V in C-PCM": 4.5}, {"member": "Si(OH)₃–CH₂SiH₃", "ωB97M-V": 119.7, "PBE0-D3(BJ)": 107.4, "r²SCAN-D4": 103.4, "LC-ωPBE-D3(BJ)": 114.2, "CCSD(T)": 128.6, "ωB97M-V in C-PCM": 102.6}], "agreement": {"margin": 4.0, "all methods": {"on_each_member's_sign": {"agree": 3, "disagree": 0}, "on_each_pair's_order": {"agree": 3, "disagree": 0}}, "PBE0-D3(BJ) against ωB97M-V": {"on_each_member's_sign": {"agree": 3, "disagree": 0}, "on_each_pair's_order": {"agree": 3, "disagree": 0}, "mean_difference": -4.13, "mean_absolute_difference_as_percent_of_the_mean_size": 5.9, "mean_absolute_difference_in_changes_between_members_as_percent_of_their_mean_size": 13.0}, "r²SCAN-D4 against ωB97M-V": {"on_each_member's_sign": {"agree": 3, "disagree": 0}, "on_each_pair's_order": {"agree": 3, "disagree": 0}, "mean_difference": -5.17, "mean_absolute_difference_as_percent_of_the_mean_size": 10.3, "mean_absolute_difference_in_changes_between_members_as_percent_of_their_mean_size": 20.4}, "LC-ωPBE-D3(BJ) against ωB97M-V": {"on_each_member's_sign": {"agree": 3, "disagree": 0}, "on_each_pair's_order": {"agree": 3, "disagree": 0}, "mean_difference": -0.767, "mean_absolute_difference_as_percent_of_the_mean_size": 4.0, "mean_absolute_difference_in_changes_between_members_as_percent_of_their_mean_size": 7.4}, "CCSD(T) against ωB97M-V": {"on_each_member's_sign": {"agree": 3, "disagree": 0}, "on_each_pair's_order": {"agree": 3, "disagree": 0}, "mean_difference": 5.7, "mean_absolute_difference_as_percent_of_the_mean_size": 7.8, "mean_absolute_difference_in_changes_between_members_as_percent_of_their_mean_size": 5.6}, "ωB97M-V in C-PCM against ωB97M-V": {"on_each_member's_sign": {"agree": 3, "disagree": 0}, "on_each_pair's_order": {"agree": 3, "disagree": 0}, "mean_difference": -20.1, "mean_absolute_difference_as_percent_of_the_mean_size": 27.5, "mean_absolute_difference_in_changes_between_members_as_percent_of_their_mean_size": 8.0}}}]}